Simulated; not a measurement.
{"series": "The ideal strength of hcp crystals in tension along [0 0 0 1]", "what_changes": "the crystal", "about": "These values are gathered from the members' own records, and the series may have further members that aren't given here. A pair of members is compared in the methods that have both. The methods disagree on it if two put it in opposite orders, each by more than any stated margin, and it's otherwise too close to tell if one is within that margin. Signs are counted likewise. A percentage is null where the mean size is within the margin. Agreement between methods doesn't show that they're right.", "quantities": [{"quantity": "the peak stress, in GPa", "methods_and_checks": ["The ideal strength is the first peak of the true stress against the engineering strain, along a path that keeps the cell's periodicity and the symmetry that the load leaves. It is an upper bound for a crystal with no defects, and real ones usually fail far below it. Each functional followed its own path in VASP 6.6.1 (a patched build). On the cases calculated so far, the main method missed its check against published measurements, most of them taken from abstracts or at second hand: the limit in tension should be at least the strength of the best whiskers, nanowires and sheets, and was 2.4 times that at the median of 31 axes. But it was over 10% below in 5, mostly fcc metals along [1 1 0], whose measurements are themselves doubtful. Over all, the order was right in 84% of the pairs whose measurements differ by over 30%."], "members": [{"member": "hcp Be", "r2SCAN": 24.9, "PBEsol": 23.8, "RPBE": 21.1}, {"member": "hcp Ti", "note": "In r²SCAN this structure is unstable, or nearly so, even with no load: its lowest phonon is 0.85i THz at q = (0.667, -0.333, 0.5), and its stiffness's least eigenvalue 52 GPa. So the values are those of a crystal that may distort only as far as its cell and symmetry allow. The peak is far out, so a distortion that the path forbids may well set in much earlier. Ti's strength depends on the smearing. In a test of one shear in PBEsol, raising that from 0.2 to 0.35 eV lowered the peak by 8%. Real hcp Ti is stable, but its calculated phonon at H is slightly imaginary. ", "r2SCAN": 25.5, "PBEsol": 25.8, "RPBE": 22.3}, {"member": "hcp Co", "note": "In PBEsol the path becomes unstable at about 10.4% strain and 30.0 GPa, which is 74% of its highest stress, by a soft phonon at q = (0.667, -0.333, 0.5). Beyond that the crystal would leave this path. It may fail there, or turn into a less symmetric form that carries more, which wasn't followed. r²SCAN wrongly puts hcp Co 33 meV an atom above fcc, and in it the basal planes gain about 4 meV an atom by pairing up, even with no load. Where the load's symmetry allows, its path falls into that form, so an early peak of its own is probably the functional's fault.", "PBEsol": 40.8, "r2SCAN": 38.1, "RPBE": 32.4}, {"member": "hcp Zr", "note": "In r²SCAN the path becomes unstable at about 16.2% strain and 9.89 GPa, which is 51% of its highest stress, by a soft phonon at Γ. Beyond that the crystal would leave this path. It may fail there, or turn into a less symmetric form that carries more, which wasn't followed. In r²SCAN the structure changes abruptly, or the stress dips, just past 11.2% strain and 9.18 GPa, so its highest stress may be another form's.", "r2SCAN": 19.6, "PBEsol": 20.5, "RPBE": 17.7}, {"member": "hcp Ru", "note": "In r²SCAN the path becomes unstable at about 7.2% strain and 34.7 GPa, which is 65% of its highest stress, by a soft phonon at q = (0, 0.333, 0). Beyond that the crystal would leave this path. It may fail there, or turn into a less symmetric form that carries more, which wasn't followed.", "r2SCAN": 53.2, "PBEsol": 54.9, "RPBE": 46.8}, {"member": "hcp Hf", "note": "In r²SCAN the path becomes unstable at about 19.6% strain and 17.6 GPa, which is 76% of its highest stress, by a soft phonon at Γ. Beyond that the crystal would leave this path. It may fail there, or turn into a less symmetric form that carries more, which wasn't followed. In r²SCAN the structure changes abruptly, or the stress dips, just past 15.0% strain and 17.5 GPa, so its highest stress may be another form's. In PBEsol the structure changes abruptly, or the stress dips, just past 14.4% strain and 14.1 GPa, so its highest stress may be another form's.", "r2SCAN": 23.0, "PBEsol": 23.5, "RPBE": 20.2}, {"member": "hcp Re", "note": "In r²SCAN this structure is unstable, or nearly so, even with no load: its lowest phonon is 0.86i THz at q = (0.667, -0.333, 0.5), and its stiffness's least eigenvalue 165 GPa. So the values are those of a crystal that may distort only as far as its cell and symmetry allow. The real crystal is stable. ", "r2SCAN": 57.8, "PBEsol": 58.9, "RPBE": 52.8}, {"member": "hcp Os", "note": "In r²SCAN the path becomes unstable at about 6.8% strain and 42.8 GPa, which is 64% of its highest stress, by a soft phonon at q = (0, 0.333, 0). Beyond that the crystal would leave this path. It may fail there, or turn into a less symmetric form that carries more, which wasn't followed.", "r2SCAN": 67.2, "PBEsol": 67.5, "RPBE": 60.0}], "agreement": {"margin": 0.2, "all methods": {"on_each_member's_sign": {"agree": 8, "disagree": 0}, "on_each_pair's_order": {"agree": 28, "disagree": 0}}, "PBEsol against r2SCAN": {"on_each_member's_sign": {"agree": 8, "disagree": 0}, "on_each_pair's_order": {"agree": 28, "disagree": 0}, "mean_difference": 0.8, "mean_absolute_difference_as_percent_of_the_mean_size": 2.8, "mean_absolute_difference_in_changes_between_members_as_percent_of_their_mean_size": 6.0}, "RPBE against r2SCAN": {"on_each_member's_sign": {"agree": 8, "disagree": 0}, "on_each_pair's_order": {"agree": 28, "disagree": 0}, "mean_difference": -4.5, "mean_absolute_difference_as_percent_of_the_mean_size": 11.6, "mean_absolute_difference_in_changes_between_members_as_percent_of_their_mean_size": 10.6}}}, {"quantity": "the strain at the peak, in per cent", "methods_and_checks": ["The ideal strength is the first peak of the true stress against the engineering strain, along a path that keeps the cell's periodicity and the symmetry that the load leaves. It is an upper bound for a crystal with no defects, and real ones usually fail far below it. Each functional followed its own path in VASP 6.6.1 (a patched build). On the cases calculated so far, the main method missed its check against published measurements, most of them taken from abstracts or at second hand: the limit in tension should be at least the strength of the best whiskers, nanowires and sheets, and was 2.4 times that at the median of 31 axes. But it was over 10% below in 5, mostly fcc metals along [1 1 0], whose measurements are themselves doubtful. Over all, the order was right in 84% of the pairs whose measurements differ by over 30%."], "members": [{"member": "hcp Be", "r2SCAN": 17.5, "PBEsol": 15.0, "RPBE": 15.0}, {"member": "hcp Ti", "note": "In r²SCAN this structure is unstable, or nearly so, even with no load: its lowest phonon is 0.85i THz at q = (0.667, -0.333, 0.5), and its stiffness's least eigenvalue 52 GPa. So the values are those of a crystal that may distort only as far as its cell and symmetry allow. The peak is far out, so a distortion that the path forbids may well set in much earlier. Ti's strength depends on the smearing. In a test of one shear in PBEsol, raising that from 0.2 to 0.35 eV lowered the peak by 8%. Real hcp Ti is stable, but its calculated phonon at H is slightly imaginary. ", "r2SCAN": 42.5, "PBEsol": 45.0, "RPBE": 42.5}, {"member": "hcp Co", "note": "In PBEsol the path becomes unstable at about 10.4% strain and 30.0 GPa, which is 74% of its highest stress, by a soft phonon at q = (0.667, -0.333, 0.5). Beyond that the crystal would leave this path. It may fail there, or turn into a less symmetric form that carries more, which wasn't followed. r²SCAN wrongly puts hcp Co 33 meV an atom above fcc, and in it the basal planes gain about 4 meV an atom by pairing up, even with no load. Where the load's symmetry allows, its path falls into that form, so an early peak of its own is probably the functional's fault.", "PBEsol": 25.0, "r2SCAN": 30.0, "RPBE": 25.0}, {"member": "hcp Zr", "note": "In r²SCAN the path becomes unstable at about 16.2% strain and 9.89 GPa, which is 51% of its highest stress, by a soft phonon at Γ. Beyond that the crystal would leave this path. It may fail there, or turn into a less symmetric form that carries more, which wasn't followed. In r²SCAN the structure changes abruptly, or the stress dips, just past 11.2% strain and 9.18 GPa, so its highest stress may be another form's.", "r2SCAN": 42.5, "PBEsol": 42.5, "RPBE": 42.5}, {"member": "hcp Ru", "note": "In r²SCAN the path becomes unstable at about 7.2% strain and 34.7 GPa, which is 65% of its highest stress, by a soft phonon at q = (0, 0.333, 0). Beyond that the crystal would leave this path. It may fail there, or turn into a less symmetric form that carries more, which wasn't followed.", "r2SCAN": 17.5, "PBEsol": 17.5, "RPBE": 17.5}, {"member": "hcp Hf", "note": "In r²SCAN the path becomes unstable at about 19.6% strain and 17.6 GPa, which is 76% of its highest stress, by a soft phonon at Γ. Beyond that the crystal would leave this path. It may fail there, or turn into a less symmetric form that carries more, which wasn't followed. In r²SCAN the structure changes abruptly, or the stress dips, just past 15.0% strain and 17.5 GPa, so its highest stress may be another form's. In PBEsol the structure changes abruptly, or the stress dips, just past 14.4% strain and 14.1 GPa, so its highest stress may be another form's.", "r2SCAN": 42.5, "PBEsol": 42.5, "RPBE": 40.0}, {"member": "hcp Re", "note": "In r²SCAN this structure is unstable, or nearly so, even with no load: its lowest phonon is 0.86i THz at q = (0.667, -0.333, 0.5), and its stiffness's least eigenvalue 165 GPa. So the values are those of a crystal that may distort only as far as its cell and symmetry allow. The real crystal is stable. ", "r2SCAN": 20.0, "PBEsol": 20.0, "RPBE": 20.0}, {"member": "hcp Os", "note": "In r²SCAN the path becomes unstable at about 6.8% strain and 42.8 GPa, which is 64% of its highest stress, by a soft phonon at q = (0, 0.333, 0). Beyond that the crystal would leave this path. It may fail there, or turn into a less symmetric form that carries more, which wasn't followed.", "r2SCAN": 17.5, "PBEsol": 17.5, "RPBE": 16.2}], "agreement": {"margin": 2.0, "all methods": {"on_each_member's_sign": {"agree": 8, "disagree": 0}, "on_each_pair's_order": {"agree": 22, "disagree": 0, "too_close_to_tell": 6}}, "PBEsol against r2SCAN": {"on_each_member's_sign": {"agree": 8, "disagree": 0}, "on_each_pair's_order": {"agree": 22, "disagree": 0, "too_close_to_tell": 6}, "mean_difference": -0.625, "mean_absolute_difference_as_percent_of_the_mean_size": 4.3, "mean_absolute_difference_in_changes_between_members_as_percent_of_their_mean_size": 16.9}, "RPBE against r2SCAN": {"on_each_member's_sign": {"agree": 8, "disagree": 0}, "on_each_pair's_order": {"agree": 22, "disagree": 0, "too_close_to_tell": 6}, "mean_difference": -1.41, "mean_absolute_difference_as_percent_of_the_mean_size": 4.9, "mean_absolute_difference_in_changes_between_members_as_percent_of_their_mean_size": 14.6}}}]}